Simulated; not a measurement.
{"title": "Diffusion of Ni through TaC, as an interstitial", "series": ["Guests in TaC, between the sites", "Ni in conducting carbides, between the sites"], "method": "Plane-wave PAW DFT in our DFT code, in a neutral periodic cell of the ideal crystal, of fixed size, at 0 K, with no zero-point energy or spin–orbit coupling. The learned potential PET-OMat-S 1.0 proposed starting structures, and gives none of the values. r²SCAN relaxed them with quicker settings: a 2×2×2 k-mesh, a smearing of 0.2 eV, coarser grids, larger cores for a host's late metals, and plane waves that fade out around 390 eV. r²SCAN's energies are single points at those structures, on a 5×5×5 mesh (interpolated from a coarser one) with that cutoff at 510 eV and a search for lower electronic and magnetic states, and are extrapolated from a smearing of 0.1 eV to none. PBEsol, RPBE and optB86b-vdW gave single points on the coarse mesh, with spin only where r²SCAN has moments and with those structures stretched to each one's own lattice, and take r²SCAN's correction for the mesh. HSE06 did likewise at r²SCAN's lattice, for r²SCAN's lowest form and highest saddle alone, though a hybrid on so coarse a mesh is unreliable in a conductor. Tantalum has 13 valence electrons.", "search": "The potential found 7 forms and tried 32 paths between them. r²SCAN then made 9 relaxations, screened the saddles that could matter by single points, and made 1 climbing-image elastic band, from bent starts. No saddle's vibrations were calculated. The search lets the guest push out a host atom that stays near, but adds no other defect to the ideal crystal. This is diffusion through the perfect lattice, while in a real film grain boundaries are often much faster.", "definitions": "The migration barrier is the highest saddle of the lowest path found on which the guest can travel without end, over the defect's lowest form. The highest saddle over the guest's own element is the solution energy plus the barrier. The guest comes from face-centred cubic Ni, whose atoms' moments, in μB, are 0.7 in r²SCAN, 0.6 in PBEsol, 0.7 in RPBE and 0.6 in optB86b-vdW. The host's formation energy takes its carbon from diamond. A relaxation volume is by how much the defect would swell a free crystal, and directions are on the conventional cell's three axes.", "known_errors": "Interstitials' barriers in compounds haven't been checked against measurements. In tests, a final mesh 1.6 times as dense moved 9 barriers by 0.01 eV on average (0.4% of their size, and 0.03 eV at most), and 21 vacancies' formation energies by 0.03 eV on average (1.4% of their size, and 0.13 eV at most). Cells of twice the size moved 14 barriers by 0.09 eV on average (3.0% of their size, and 0.39 eV at most), and 12 vacancies' formation energies by 0.07 eV on average (2.3% of their size, and 0.29 eV at most). VASP in our DFT code's place moved 7 barriers by 0.01 eV on average (0.3% of their size, and 0.02 eV at most), and 4 vacancies' formation energies by 0.01 eV on average (0.3% of their size, and 0.02 eV at most). The search can miss a lower path or form. Of 53 routes that a test searched again, twice as hard and with other potentials, 4 ended with a saddle or a resting form over 0.1 eV lower, and 2 with one that much higher, by up to 23% of the barrier. ", "host": {"name": "TaC", "structure": "rock salt", "space_group": "Fm-3m (225)", "r²SCAN lattice constants, Å": [4.462, 4.462, 4.462], "r²SCAN bulk modulus, GPa": 336, "supercell": "128 sites, at least 12.62 Å from their images", "formation energy, eV per atom": {"r²SCAN": -0.74, "PBEsol": -0.68, "RPBE": -0.65, "optB86b-vdW": -0.7}, "r²SCAN mean Bader charges, e": {"Ta": 2.0, "C": -2.0}, "r²SCAN chemical potentials, in eV from the pure elements'": {"Ta-rich (where C vacancies cost nothing)": {"Ta": -0.85, "C": -0.63}, "C-rich": {"Ta": -1.48, "C": 0.0}}}, "values": {"migration barrier, eV": {"r²SCAN": 2.55, "PBEsol": 2.65, "RPBE": 2.45, "optB86b-vdW": 2.51, "HSE06": 2.64}, "solution energy, eV": {"r²SCAN": 4.57, "PBEsol": 4.62, "RPBE": 4.67, "optB86b-vdW": 4.64}, "highest saddle over the guest's own element, eV": {"r²SCAN": 7.12, "PBEsol": 7.26, "RPBE": 7.11, "optB86b-vdW": 7.15}, "directions": "That barrier is for travel in all three dimensions.", "agreement": "r²SCAN, PBEsol, RPBE and optB86b-vdW put the migration barrier from 2.45 to 2.65 eV, a spread of 8% of r²SCAN's value."}, "rates": {"about": "Each is log₁₀ of a rate in s⁻¹, as ν exp(−E/kT) with that functional's energy. ν is 6.3 THz, the frequency in a sine-shaped well of the limiting hop's r²SCAN height, length and mass. That leaves out the entropy and the number of equivalent hops, which can add two or more decades, and an error of 0.1 eV is 0.75 decades at 400 °C.", "one interstitial's passages over the highest saddle": {"100 °C": {"r²SCAN": -21.6, "PBEsol": -23.0, "RPBE": -20.2, "optB86b-vdW": -21.1}, "400 °C": {"r²SCAN": -6.3, "PBEsol": -7.0, "RPBE": -5.5, "optB86b-vdW": -6.0}, "800 °C": {"r²SCAN": 0.8, "PBEsol": 0.4, "RPBE": 1.3, "optB86b-vdW": 1.0}}}, "the lowest form, in r²SCAN": {"form": "The guest lies off the sites, 1.93 Å from the nearest.", "guest's nearest atoms' distances, Å": {"C": [1.95, 1.95, 1.95, 1.95], "Ta": [2.27, 2.27, 2.27, 2.27]}, "guest's Bader charge, e": 0.02, "guest's Bader volume, Å³": 8.0, "guest's moment, μB": 0.0, "relaxation volume, Å³": 14.9, "atoms around the guest (x y z from it, Å)": "C -1.12 -1.12 -1.12; C -1.12 1.13 1.13; C 1.13 1.13 -1.12; C 1.13 -1.12 1.13; Ta -1.31 -1.31 1.31; Ta 1.31 -1.31 -1.31; Ta -1.31 1.31 -1.31; Ta 1.31 1.31 1.31"}, "the highest saddle, in r²SCAN": {"on a hop in which": "the guest moves 2.23 Å", "guest's nearest atoms' distances, Å": {"C": [1.82, 1.82], "Ta": [2.13, 2.14]}, "guest's Bader charge, e": -0.16, "guest's Bader volume, Å³": 9.2, "guest's moment, μB": 0.0, "relaxation volume, Å³": 17.4, "atoms around the guest (x y z from it, Å)": "C -0.01 -1.26 -1.31; C 0.01 1.31 1.26; Ta 0.00 -1.50 1.50; Ta 0.00 1.51 -1.51; Ta 2.18 -1.10 -1.13; Ta -2.18 1.13 1.10; Ta -2.18 -1.10 -1.13; Ta 2.18 1.13 1.11; C 2.21 -1.14 1.15; C -2.21 -1.15 1.15; C 2.22 1.18 -1.17; C -2.22 1.17 -1.17"}, "path": {"about": "Energies here are r²SCAN's with the quicker settings, over form A, which is the lowest with the final ones. These hops can be repeated without end, and each round advances the guest by 2.23 Å along [0 0 1] on average.", "forms": {"A": {"energy, eV": 0.0, "form": "The guest lies off the sites, 1.93 Å from the nearest."}}, "hops": [{"from": "A", "to": "A", "in which": "the guest moves 2.23 Å", "top, eV": 2.42}]}, "run_times": ["r²SCAN relaxation of the perfect supercell, in our DFT code (128 atoms): 65 s on 16 vCPUs (AMD EPYC).", "r²SCAN single points at the full cutoff, on the fine mesh with a search for lower electronic states, and on the coarse mesh, in our DFT code, 3 runs (128 to 129 atoms): 344 to 607 s each on 32 vCPUs (AMD EPYC).", "single points in PBEsol, RPBE, optB86b-vdW, in our DFT code, 2 runs (128 to 129 atoms): 150 to 410 s each on 8 vCPUs (AMD EPYC).", "relaxations of a reference crystal or molecule in each functional, in our DFT code, 8 runs (1 to 8 atoms): 5 to 18 s each on 8 vCPUs (AMD EPYC).", "a search for forms and paths with the learned potential PET-OMat-S 1.0, which only proposes structures (129 atoms): 445 s on 8 vCPUs (AMD EPYC).", "a stretch of the search for the lowest path, which is many r²SCAN relaxations and elastic bands, in our DFT code (129 atoms): 762 s on 16 vCPUs (AMD EPYC).", "single points in HSE06, in our DFT code (129 atoms): 57 s on one H200."]}